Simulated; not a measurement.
{"title": "Diffusion of Cl through β-Ta, as an interstitial", "series": ["Cl in elemental metals, between the sites", "Light impurities in β-Ta, between the sites"], "method": "Plane-wave PAW DFT in VASP 6.6.1, in a neutral periodic cell of the ideal crystal, of fixed size, with no spin–orbit coupling. The supercells have no spin, though PBEsol tested the guest's main structures for a moment. The learned potentials PET-OMat-S 1.0 and PET-MAD-S 1.6 proposed structures and shaped the optimiser's steps, and give none of the values. r²SCAN relaxed them with quicker settings: a coarse 2×2×2 k-mesh, a smearing of 0.2 eV, a cutoff of 400 eV, and softer PAW datasets, some with fewer semicore shells. Those also gave the guest's force constants, by central differences with the host held still. Its final energies are single points at 500 eV, with the recommended or harder datasets, on a 4×4×4 mesh in the coarse mesh's density (Harris's energy), extrapolated from a smearing of 0.1 eV to none. For those each structure was given any symmetry that it had within 0.1 Å, and stretched to those datasets' lattice, which was relaxed at 800 eV. r²SCAN+rVV10, PBEsol and RPBE gave single points at those structures on the coarse mesh, stretched to each one's own lattice (for r²SCAN+rVV10 only to first order, by the pressure), and take r²SCAN's correction for the mesh and its force constants. Each relaxed its own gases and elements.", "search": "Between them the potentials found 10 forms and tried 103 paths. r²SCAN's runs on those that could matter numbered 24 for single points, 3 for relaxations and 6 for searches for saddles. Each new saddle that converged was followed down to its ends. Twenty random cases were searched again, harder and from another seed but with the same potentials. They gave no path that was over 0.02 eV (1%) lower. The guest may push out a host atom that stays near, but the crystal has no other defect. In a real film, grain boundaries are often much faster than the lattice.", "definitions": "A migration barrier is the highest saddle of the lowest path found on which the guest can travel without end in those directions, over its lowest form. Directions are on the conventional cell's three axes. The diffusivity is a lone interstitial's, from harmonic transition-state theory for each hop found, summed over the crystal's network of them. It counts only the guest's own vibrations, and leaves out the host's, tunnelling, recrossing, expansion, melting and changes of phase. The theory fails where a barrier is under a few kT, and an error of 0.1 eV is 0.75 decades at 400 °C. The activation energy and D₀ are those of the tangent to ln D against 1/kT. The permeability is the interstitials' steady flux times a film's thickness, with 1 bar of each named gas on one side and no guest on the other. It assumes a dilute solution, surfaces in equilibrium with the gases, and that no compound of the guest forms, so under a reactive gas it's only a coefficient, to be scaled down to the guest's real activity. A relaxation volume is the defect's swelling of the crystal at a fixed shape: the rise in the cell's pressure times its volume, over the bulk modulus for an even scaling of the perfect crystal. A free crystal's can differ much where the crystal is anisotropic or its atoms shift under pressure, and a small one even in sign. The strain energy is roughly what the even swelling would release, and hasn't been taken off.", "known_errors": "We found no sound measurement for this sort of guest and host, so these values are unchecked. In tests, a still finer mesh moved barriers by up to 0.04 eV (3%) in eight cases, harder datasets at 600 eV by up to 0.01 eV (1%) in six, and a self-consistent density by as much in five. The fine mesh's own correction can be 0.2 eV (about 10%), so the path that the coarse one chose may not be quite the lowest. The cell's size wasn't tested. Relaxation volumes come from the coarse mesh, and were up to 12% off for five interstitials, and probably about 20% for copper's vacancy, though one doubtful test gave 50%. A hop that seemed to lie well under the highest had only one single point, which can miss its top.", "host": {"name": "β-Ta", "structure": "σ type (the β phase)", "space_group": "P4_2/mnm (136)", "r²SCAN lattice constants, Å": [10.221, 10.221, 5.308], "r²SCAN bulk modulus, under a uniform stretch with no relaxation, GPa": 206, "supercell": "120 sites, about 14 Å or more from their images"}, "traps": "In r²SCAN, a vacancy binds this guest by 3.37 eV. With vacancies in equilibrium, r²SCAN has only about 10^-1 of the guests as interstitials at 400 °C. So a measured diffusivity would be that much lower, unless the guest moves faster with vacancies, which wasn't calculated. Such traps lower the effective diffusivity, but not the steady permeation by interstitials.", "values": {"migration barrier along [0 0 1], eV": {"static": {"r²SCAN": 0.91, "r²SCAN+rVV10": 0.93, "PBEsol": 0.88, "RPBE": 0.82}, "with zero-point energies": {"r²SCAN": 0.9, "r²SCAN+rVV10": 0.92, "PBEsol": 0.88, "RPBE": 0.81}}, "migration barrier in all three dimensions, eV": {"static": {"r²SCAN": 1.14, "r²SCAN+rVV10": 1.17, "PBEsol": 1.16, "RPBE": 1.06}, "with zero-point energies": {"r²SCAN": 1.13, "r²SCAN+rVV10": 1.16, "PBEsol": 1.15, "RPBE": 1.06}}, "agreement": "r²SCAN, r²SCAN+rVV10, PBEsol and RPBE put the lowest static barrier from 0.82 to 0.93 eV, a spread of 12% of r²SCAN's value.", "diffusivity in the fastest direction": {"direction, in r²SCAN at 400 °C": "along [0 0 1]", "log₁₀ D, with D in m²/s": {"100 °C": {"r²SCAN": -18.4, "r²SCAN+rVV10": -18.7, "PBEsol": -18.1, "RPBE": -17.4}, "400 °C": {"r²SCAN": -13.0, "r²SCAN+rVV10": -13.2, "PBEsol": -12.9, "RPBE": -12.5}, "800 °C": {"r²SCAN": -10.6, "r²SCAN+rVV10": -10.7, "PBEsol": -10.5, "RPBE": -10.2}}, "activation energy at 400 °C, eV": {"r²SCAN": 0.89, "r²SCAN+rVV10": 0.91, "PBEsol": 0.87, "RPBE": 0.81}, "log₁₀ D₀ at 400 °C, with D₀ in m²/s": {"r²SCAN": -6.4, "r²SCAN+rVV10": -6.4, "PBEsol": -6.4, "RPBE": -6.4}}, "diffusivity in the slowest direction": {"direction, in r²SCAN at 400 °C": "within the (0 0 1) plane", "log₁₀ D, with D in m²/s": {"100 °C": {"r²SCAN": -21.4, "r²SCAN+rVV10": -21.7, "PBEsol": -21.6, "RPBE": -20.5}, "400 °C": {"r²SCAN": -14.6, "r²SCAN+rVV10": -14.7, "PBEsol": -14.7, "RPBE": -14.1}, "800 °C": {"r²SCAN": -11.4, "r²SCAN+rVV10": -11.5, "PBEsol": -11.5, "RPBE": -11.1}}, "activation energy at 400 °C, eV": {"r²SCAN": 1.13, "r²SCAN+rVV10": 1.15, "PBEsol": 1.15, "RPBE": 1.06}, "log₁₀ D₀ at 400 °C, with D₀ in m²/s": {"r²SCAN": -6.1, "r²SCAN+rVV10": -6.1, "PBEsol": -6.1, "RPBE": -6.1}}, "log₁₀ of the permeability in the fastest direction, in atoms m⁻¹ s⁻¹": {"under Cl₂": {"100 °C": {"r²SCAN": -16.8, "r²SCAN+rVV10": -14.7, "PBEsol": -14.1, "RPBE": -23.3}, "400 °C": {"r²SCAN": -1.6, "r²SCAN+rVV10": -0.4, "PBEsol": -0.1, "RPBE": -5.2}, "800 °C": {"r²SCAN": 5.5, "r²SCAN+rVV10": 6.2, "PBEsol": 6.4, "RPBE": 3.2}}, "under HCl and H₂": {"100 °C": {"r²SCAN": -30.1, "r²SCAN+rVV10": -27.9, "PBEsol": -26.9, "RPBE": -35.7}, "400 °C": {"r²SCAN": -9.2, "r²SCAN+rVV10": -7.9, "PBEsol": -7.4, "RPBE": -12.3}, "800 °C": {"r²SCAN": 0.6, "r²SCAN+rVV10": 1.4, "PBEsol": 1.7, "RPBE": -1.4}}}}, "the lowest form, in r²SCAN": {"form": "The guest lies 1.64 Å from the nearest site, which is one of Ta.", "guest's nearest atoms' distances, Å": {"Ta": [2.25, 2.26, 2.53, 2.53, 2.57, 2.57, 2.58]}, "guest's Bader charge, e": -1.22, "guest's Bader volume, Å³": 14.7, "quanta of the guest's vibrations, meV": [26, 27, 62], "relaxation volume, Å³": 15.7, "strain energy of the fixed cell, eV": 0.07, "atoms around the guest (x y z from it, Å)": "Ta 1.44 -1.44 0.95; Ta -1.46 1.46 -0.93; Ta -0.47 -1.52 -1.97; Ta 1.52 0.47 -1.97; Ta -1.57 -1.88 0.76; Ta 1.88 1.57 0.76; Ta -1.17 1.17 1.98; Ta 2.21 -2.21 -1.94"}, "the highest saddle for travel along [0 0 1], in r²SCAN": {"on a hop in which": "the guest moves 2.81 Å", "form": "The guest lies 1.59 Å from the nearest site, which is one of Ta.", "guest's nearest atoms' distances, Å": {"Ta": [2.22, 2.23, 2.39, 2.58, 2.61, 2.62, 2.87]}, "guest's Bader charge, e": -1.19, "guest's Bader volume, Å³": 14.8, "quanta of the guest's vibrations across the path, meV": [33, 66], "relaxation volume, Å³": 17.6, "strain energy of the fixed cell, eV": 0.09, "atoms around the guest (x y z from it, Å)": "Ta 1.41 -1.30 1.11; Ta -1.76 1.14 -0.74; Ta 1.37 0.10 -1.96; Ta -1.77 -1.71 0.76; Ta -1.28 0.94 2.07; Ta 1.81 1.70 0.83; Ta -0.68 -2.00 -1.94; Ta 0.62 2.78 -1.92"}, "the highest saddle for travel in all three dimensions, in r²SCAN": {"on a hop in which": "the guest moves 3.33 Å", "form": "The guest lies 1.44 Å from the nearest site, which is one of Ta. Site with no atom of its own within 0.7 Å: Ta (1.4 Å from the guest). An atom of Ta (2.2 Å from the guest) lies off the sites, or shares one.", "guest's nearest atoms' distances, Å": {"Ta": [2.21, 2.24, 2.4, 2.55, 2.57, 2.72, 2.76]}, "guest's Bader charge, e": -1.2, "guest's Bader volume, Å³": 14.9, "quanta of the guest's vibrations across the path, meV": [36, 66], "relaxation volume, Å³": 18.5, "strain energy of the fixed cell, eV": 0.1, "atoms around the guest (x y z from it, Å)": "Ta 0.28 0.97 -1.97; Ta -0.26 -1.27 1.83; Ta 0.51 1.76 1.55; Ta 0.87 -1.99 -1.34; Ta -1.79 -1.32 -1.29; Ta -2.40 1.28 -0.01; Ta 2.76 -0.12 0.00; Ta -2.93 -1.73 1.45"}, "path": {"about": "These hops can be repeated without end, with any steps between forms that differ by under 0.35 Å, which are taken to have no barrier and aren't listed. Energies here are r²SCAN's with the quicker settings, which can be 0.1 eV or more off, over form A, which is the lowest. A form with no energy wasn't fully relaxed in DFT, and its shape may be a learned potential's.", "forms": {"A": {"energy, eV": 0.0, "form": "The guest lies 1.64 Å from the nearest site, which is one of Ta.", "guest's nearest atoms' distances, Å": {"Ta": [2.25, 2.26, 2.53, 2.53, 2.57, 2.57, 2.58]}}, "B": {"energy, eV": null, "form": "The guest lies 1.83 Å from the nearest site, which is one of Ta.", "guest's nearest atoms' distances, Å": {"Ta": [2.31, 2.32, 2.32, 2.33, 2.33]}}, "C": {"energy, eV": 0.06, "form": "The guest lies 1.62 Å from the nearest site, which is one of Ta.", "guest's nearest atoms' distances, Å": {"Ta": [2.29, 2.3, 2.3, 2.41, 2.47]}}}, "hops": [{"from": "A", "to": "A", "top, eV": null, "note": "No saddle was shown to join these forms. The path is a learned potential's or a straight one, which DFT checked only by single points."}, {"from": "A", "to": "B", "in which": "the guest moves 2.18 Å", "top, eV": 0.67}, {"from": "B", "to": "C", "in which": "the guest moves 2.81 Å", "top, eV": 0.89}, {"from": "C", "to": "C", "top, eV": null, "note": "No saddle was shown to join these forms. The path is a learned potential's or a straight one, which DFT checked only by single points."}, {"from": "C", "to": "B", "in which": "the guest moves 2.81 Å", "top, eV": 0.89}, {"from": "B", "to": "A", "in which": "the guest moves 2.18 Å", "top, eV": 0.67}]}, "run_times": ["a perfect crystal, relaxed in r²SCAN in VASP, 3 runs (1 to 30 atoms): 60 to 4,807 s each on 32 vCPUs (AMD EPYC).", "a perfect crystal, relaxed in PBEsol in VASP, 2 runs (1 to 30 atoms): 65 to 2,966 s each on 32 vCPUs (AMD EPYC, Intel Xeon).", "a perfect crystal, relaxed in RPBE in VASP, 2 runs (1 to 30 atoms): 53 to 4,966 s each on 32 vCPUs (AMD EPYC, Intel Xeon).", "a perfect crystal, relaxed in r²SCAN+rVV10 in VASP, 2 runs (1 to 30 atoms): 73 to 3,848 s each on 32 vCPUs (AMD EPYC).", "a reference gas, relaxed in r²SCAN in VASP, with its vibrations, 3 runs (2 atoms): 197 to 272 s each on 16 vCPUs (AMD EPYC).", "a reference gas, relaxed in PBEsol in VASP, with its vibrations, 3 runs (2 atoms): 118 to 195 s each on 16 vCPUs (AMD EPYC).", "a reference gas, relaxed in RPBE in VASP, with its vibrations, 3 runs (2 atoms): 90 to 118 s each on 16 vCPUs (AMD EPYC).", "a reference gas, relaxed in r²SCAN+rVV10 in VASP, with its vibrations, 3 runs (2 atoms): 550 to 918 s each on 16 vCPUs (AMD EPYC).", "single points in r²SCAN and r²SCAN+rVV10 in VASP, with Bader charges by critic2, and r²SCAN's levels on the fine mesh, 7 runs (120 to 121 atoms): 7,152 to 13,941 s each on 32 vCPUs (AMD EPYC, Intel Xeon).", "a PBEsol single point in VASP, on the coarse mesh, 7 runs (120 to 121 atoms): 1,523 to 1,932 s each on 16 vCPUs (AMD EPYC, Intel Xeon).", "a RPBE single point in VASP, on the coarse mesh, 7 runs (120 to 121 atoms): 1,374 to 2,291 s each on 16 vCPUs (AMD EPYC, Intel Xeon).", "a search for forms and paths with the learned potential PET-OMat-S 1.0, which only proposes structures (121 atoms): 1,100 s on 8 vCPUs (AMD EPYC).", "a search for forms and paths with the learned potential PET-MAD-S 1.6, which only proposes structures (121 atoms): 1,852 s on 8 vCPUs (AMD EPYC).", "the choice of the next runs, with any further paths from the learned potential PET-OMat-S 1.0, 7 runs: 2 s each on 4 vCPUs (AMD EPYC, Intel Xeon).", "a r²SCAN single point in VASP, to screen a proposed structure, 24 runs (121 atoms): 1,080 to 2,657 s each on 16 vCPUs (AMD EPYC, Intel Xeon).", "a r²SCAN relaxation in VASP, with the guest's force constants, 3 runs (121 atoms): 4,581 to 14,425 s each on 32 vCPUs (AMD EPYC).", "a r²SCAN search for a saddle in VASP, with the guest's force constants and a descent to its ends, 5 runs (121 atoms): 8,028 to 60,428 s each on 32 vCPUs (AMD EPYC, Intel Xeon).", "a r²SCAN search for a saddle in VASP, from an elastic band, with the guest's force constants and a descent to its ends (121 atoms): 18,485 s on 32 vCPUs (AMD EPYC).", "PBEsol single points in VASP, with and without spin, 2 runs (121 atoms): 5,251 to 5,343 s each on 16 vCPUs (AMD EPYC)."]}